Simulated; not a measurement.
{"material": "P-3m1 Co₂AlSi₂(0001) on I-42d CdSiAs₂(110)", "family": "metals on semiconductors and insulators", "design": {"substrate": "CdSiAs2", "film": "Co2AlSi2", "fit": 1}, "method": "One abrupt interface between two stoichiometric slabs in vacuum, at 0 K, with the film strained to the substrate. Indices are on the axes of each space group's standard setting. Each crystal was relaxed beforehand in r²SCAN+rVV10 in VASP. The learned potential PET-MAD ranked its faces and endings, and with D3 chose the arrangement, and but for magnetic metals and some other magnets set the film's thinning and inner displacements and each slab's far face, which DFT holds as they are. r²SCAN+rVV10 in our DFT code (PAW, 480 eV, dipole correction) relaxed up to 6 Å on each side of the interface, and the same atoms of each slab alone, for up to three pairs of endings. The values are those of the pair with the highest work of separation less the cost of its two cuts, which is the potential's less what the bare slabs gain in DFT. Band edges are those of the unstrained bulk crystals in HSE06, plus any spin–orbit shift from r²SCAN in VASP, lined up by the atoms' potentials in each slab's middle, and followed to the interface along any field there.", "check_against_measurements": {"summary": "The barriers were compared with published measurements on 249 pairs, whatever face was measured and with a pair's two barriers related by its measured gap, and were 0.45 eV off for electrons and 0.53 for holes (root mean square), with the largest misses on wide gaps. Their differences between two substrates under one metal beat predicting none, though for electrons only narrowly without the gaps of over 5 eV, but those between two metals on one substrate didn't: they were 0.44 eV off against 0.38, though 70% of those measured at 0.2 eV or more had the right sign. The works were compared with those of 62 pairs, mostly from liquid drops on ceramics or glass and then raised by 28% (the median by which the solid metals' calculated surface energies exceed their liquids' measured surface tensions), and were 0.76 J/m² too high on average, most of all on nitrides, SiC and diamond, and their differences were worse than predicting none (1.04 against 0.54 J/m²). The dipole is unchecked. Where two metals' barriers were calculated to differ by 0.65 eV or more, the measured difference was typically a third of that, so a ranking of metals is the calculation's, and may not hold in real contacts. The 25 electron barriers that were calculated at 0.6 eV or less, with 1.5 eV or more for holes, were 0.5 eV too low on average. About a fifth of the library was added after this comparison: most of its magnets, ordered alloys and semimetals, every crystal of over 24 atoms, and those with Pr, Nd or a noble gas. Eleven electron barriers with those metals, seven of them Cr's, were then 0.77 eV off, or 0.43 without Cr on BN, which was 2.2 eV too low. Three more were stopped unfinished.", "properties": {"electron barrier": {"bar": "missed, with an error in a change of substrate of 0.63 eV, against a bar of 0.40 and 1.31 for predicting no change", "least_change_taken_as_resolved": "0.65 eV"}, "hole barrier": {"bar": "missed, with an error in a change of substrate of 0.80 eV, against a bar of 0.40 and 1.71 for predicting no change", "least_change_taken_as_resolved": "0.8 eV"}}, "failed": {"a barrier's change between two metals on one substrate": "an error of 0.44 eV, against a bar of 0.40 and 0.38 for predicting no change", "work of separation": "an error in a change of 1.04 J/m², against a bar of 0.45 and 0.54 for predicting no change"}}, "known_limit": "Against measurements of liquid metals on crystals with a gap, this method's works of separation did worse than predicting no change. They are those of ideal, clean faces, and can be many times the measured ones, above all on diamond, SiC and nitrides. Our DFT code often warns that a k-mesh, which is shifted off Γ, lacks the crystal's symmetry. For 107 bulk crystals with that warning, the HSE06 gaps were within 0.1 eV of VASP's. Its effect on the slabs is untested.", "warnings": ["Nothing tests how far the two crystals would react in time, or whether this interface could be grown. Other faces, endings or oxygen contents can give very different values."], "caution": "Some of these results are doubtful; see the notes after them.", "substrate": {"formula": "CdSiAs2", "space_group": "I-42d", "lattice_lengths_A": [5.9, 5.9, 10.918], "face": "(110)", "cells_in_the_ending": 1, "outer_planes_before_relaxing": "CdSiAs, As at 0.3 Å, CdSiAs at 2.2 Å, As at 2.4 Å", "on_the_relaxed_bare_face": "each element's outermost atom lies at a depth of 0.0 Å for As, 0.9 Å for Cd and 1.0 Å for Si", "hse06_gap_eV": 1.45, "r2scan_rvv10_gap_without_spin_orbit_coupling_eV": 1.13, "spin_orbit_coupling_included": true, "bare_ionisation_energy_eV": 5.32, "bare_electron_affinity_eV": 3.86}, "film": {"formula": "Co2AlSi2", "space_group": "P-3m1", "lattice_lengths_A": [3.884, 3.884, 4.58], "face": "(0001)", "cells_in_the_ending": 1, "outer_planes_before_relaxing": "Si, Co at 0.9 Å, Al at 1.6 Å, Co at 2.3 Å", "on_the_relaxed_bare_face": "each element's outermost atom lies at a depth of 0.0 Å for Si, 0.8 Å for Co and 1.4 Å for Al", "note": "The lattice lengths are the unstrained crystal's, and the bare levels the strained film's.", "bare_work_function_eV": 5.1}, "fit": "7 cells of Co₂AlSi₂(0001) on 2 of CdSiAs₂(110), with [1-100] along [1-11], in 91.1 Å² and 193 atoms; the film is strained by +2.2% and −2.5% in the plane and +0.3% along its normal", "values": {"electron_barrier_eV": 0.58, "hole_barrier_eV": 0.87, "work_of_separation_J_per_m2": 1.32, "shortest_distance_across_A": 2.27, "interface_dipole_eV": 0.65}, "standard_errors": {}, "definitions": {"electron_barrier_eV": "The substrate's conduction edge less the Fermi level.", "hole_barrier_eV": "The Fermi level less the substrate's valence edge.", "work_of_separation_J_per_m2": "The energy to part the interface into two relaxed slabs, with the film still strained.", "shortest_distance_across_A": "The shortest distance between an atom of the substrate and one of the film.", "interface_dipole_eV": "How far joining raises the film's levels against the substrate's, from where a common vacuum level puts them."}, "search": ["the learned potential PET-MAD, with D3's dispersion, relaxed 32 placings, and has a work of separation of 1.49 J/m² for this one", "CdSiAs₂ ends, before relaxing and in one cell of its face, in CdSiAs, As at 0.3 Å, CdSiAs at 2.2 Å, As at 2.4 Å", "Co₂AlSi₂ ends, before relaxing and in one cell of its face, in Si, Co at 0.9 Å, Al at 1.6 Å, Co at 2.3 Å"], "other_endings": [], "bonding": "shortest distance across 2.27 Å (Co–Si, the film's atom first); contacts within 1.17 times their covalent radii and 0.7 Å of both atoms' shortest: Co–Si 1.1 per nm² at 2.27 Å, Si–Si 2.2 per nm² at 2.27–2.53 Å, Co–As 2.2 per nm² at 2.34–2.41 Å, Si–As 5.5 per nm² at 2.41–2.63 Å, Si–Cd 4.4 per nm² at 2.62–2.78 Å, Co–Cd 2.2 per nm² at 2.68–2.94 Å", "structure": {"cell_A": [[6.871, 0.0, 0.0], [3.262, 13.259, 0.0], [0.0, 0.0, 50.4]], "symbols": "As Cd Si As As Cd Si As As Cd Si As As Cd Si As As Cd Si As As Cd Si As As Cd Si As As Cd Si As As Cd Si As As Cd Si As As Cd Si As As Cd Si As As Cd Si As As Cd Si As As Cd Si As As Cd Si As As Cd Si As As Cd Si As As Cd Si As As Cd Si As As Cd Si As As Cd Si As Si Co Al Co Si Si Co Al Co Si Si Co Al Co Si Si Co Al Co Si Si Co Al Co Si Si Co Al Co Si Si Co Al Co Si Si Co Al Co Si Si Co Al Co Si Si Co Al Co Si Si Co Al Co Si Si Co Al Co Si Si Co Al Co Si Si Co Al Co Si Si Co Al Co Si Si Co Al Co Si Si Co Al Co Si Si Co Al Co Si Si Co Al Co Si Si Co Al Co Si Si Co Al Co Si", "substrate_atoms": 88, "positions_from_the_learned_potential_A": [[2.68, 6.02, 7.52], [2.22, 3.59, 8.42], [6.37, 0.14, 8.47], [6.68, 2.44, 8.02], [6.08, 5.72, 9.9], [1.73, 6.61, 9.99], [5.93, 3.35, 10.06], [3.7, 2.6, 10.32], [7.12, 2.64, 12.01], [0.02, 0.02, 12.2], [2.5, 3.31, 12.21], [2.62, 5.67, 12.34], [3.52, 2.35, 14.1], [5.97, 3.31, 14.27], [3.44, -0.0, 14.27], [6.25, 5.93, 14.44], [2.82, 5.93, 16.19], [2.53, 3.31, 16.36], [0.0, -0.0, 16.36], [6.95, 2.35, 16.53], [6.05, 5.67, 18.27], [3.44, -0.0, 18.44], [5.97, 3.31, 18.44], [3.72, 2.62, 18.61], [7.16, 2.62, 20.36], [0.0, -0.0, 20.53], [2.53, 3.31, 20.53], [2.61, 5.67, 20.7], [3.52, 2.35, 22.45], [5.97, 3.31, 22.62], [3.44, -0.0, 22.62], [6.25, 5.93, 22.78], [2.89, 5.89, 24.52], [2.72, 3.26, 24.83], [10.09, 13.23, 24.68], [7.11, 2.31, 24.77], [6.3, 5.65, 26.5], [1.84, 6.75, 26.75], [6.24, 3.32, 26.68], [4.02, 2.7, 27.11], [0.92, 2.46, 28.23], [6.47, 0.16, 28.82], [2.95, 3.43, 29.12], [2.8, 5.86, 29.1], [7.74, 12.64, 7.52], [7.28, 10.22, 8.42], [4.56, 6.77, 8.47], [4.88, 9.07, 8.02], [4.27, 12.35, 9.9], [6.8, 13.24, 9.99], [4.13, 9.98, 10.06], [8.77, 9.23, 10.32], [5.32, 9.27, 12.01], [5.08, 6.65, 12.2], [7.57, 9.94, 12.21], [7.69, 12.3, 12.34], [8.58, 8.98, 14.1], [4.16, 9.94, 14.27], [1.63, 6.63, 14.27], [4.45, 12.56, 14.44], [7.88, 12.56, 16.19], [7.6, 9.94, 16.36], [5.07, 6.63, 16.36], [5.15, 8.98, 16.53], [4.24, 12.3, 18.27], [1.63, 6.63, 18.44], [4.16, 9.94, 18.44], [8.79, 9.25, 18.61], [5.35, 9.25, 20.36], [5.07, 6.63, 20.53], [7.6, 9.94, 20.53], [7.68, 12.3, 20.7], [8.58, 8.98, 22.45], [4.16, 9.94, 22.62], [1.63, 6.63, 22.62], [4.45, 12.56, 22.78], [7.81, 12.61, 24.57], [7.48, 9.99, 24.59], [5.1, 6.67, 24.7], [5.05, 9.02, 24.9], [4.06, 12.32, 26.7], [3.25, 0.22, 26.74], [3.94, 9.93, 26.8], [8.55, 9.33, 26.89], [5.23, 8.72, 28.42], [5.88, 6.01, 29.02], [7.14, 10.08, 28.64], [6.35, 12.31, 29.19], [3.18, 10.23, 42.88], [4.35, 8.34, 42.13], [5.48, 10.24, 41.46], [3.2, 10.24, 40.59], [4.39, 8.35, 39.79], [3.19, 10.23, 38.36], [4.37, 8.34, 37.52], [5.5, 10.24, 36.77], [3.22, 10.24, 36.03], [4.4, 8.35, 35.2], [3.21, 10.24, 33.82], [4.39, 8.32, 32.97], [5.53, 10.23, 32.22], [3.24, 10.26, 31.57], [4.34, 8.51, 30.65], [6.64, 8.34, 42.88], [7.81, 6.44, 42.13], [2.07, 8.34, 41.46], [6.66, 8.34, 40.59], [7.85, 6.45, 39.79], [6.65, 8.34, 38.36], [7.83, 6.45, 37.52], [2.09, 8.34, 36.77], [6.68, 8.35, 36.03], [7.86, 6.46, 35.2], [6.67, 8.33, 33.79], [7.86, 6.43, 32.97], [2.12, 8.33, 32.21], [6.72, 8.31, 31.5], [7.89, 6.46, 30.68], [6.69, 4.55, 42.88], [0.99, 2.66, 42.13], [2.12, 4.55, 41.46], [6.7, 4.55, 40.59], [1.02, 2.67, 39.79], [6.7, 4.55, 38.36], [1.01, 2.66, 37.52], [2.14, 4.56, 36.77], [6.72, 4.56, 36.03], [1.04, 2.66, 35.18], [6.71, 4.54, 33.79], [1.02, 2.65, 32.92], [2.14, 4.55, 32.2], [6.7, 4.59, 31.48], [0.84, 2.72, 30.6], [3.23, 6.44, 42.88], [4.4, 4.55, 42.13], [5.53, 6.45, 41.46], [3.24, 6.45, 40.59], [4.44, 4.56, 39.79], [3.24, 6.44, 38.36], [4.42, 4.55, 37.52], [5.55, 6.45, 36.77], [3.26, 6.45, 36.03], [4.44, 4.56, 35.19], [3.24, 6.44, 33.78], [4.39, 4.54, 32.94], [5.55, 6.46, 32.26], [3.33, 6.48, 31.37], [4.54, 4.52, 30.71], [6.74, 0.76, 42.88], [4.3, 12.13, 42.13], [2.17, 0.76, 41.46], [6.75, 0.77, 40.59], [4.34, 12.14, 39.79], [6.75, 0.76, 38.36], [4.32, 12.13, 37.52], [2.19, 0.77, 36.77], [6.77, 0.77, 36.03], [4.34, 12.14, 35.2], [6.76, 0.77, 33.77], [4.34, 12.16, 32.98], [2.18, 0.78, 32.11], [6.76, 0.74, 31.43], [4.33, 12.04, 30.68], [3.28, 2.66, 42.88], [4.45, 0.76, 42.13], [5.58, 2.66, 41.46], [3.29, 2.66, 40.59], [4.49, 0.77, 39.79], [3.29, 2.65, 38.36], [4.47, 0.76, 37.52], [5.6, 2.66, 36.77], [3.31, 2.66, 36.03], [4.49, 0.78, 35.18], [3.27, 2.64, 33.75], [4.45, 0.8, 32.93], [5.58, 2.65, 32.19], [3.29, 2.67, 31.23], [4.51, 0.76, 30.63], [6.59, 12.13, 42.88], [7.76, 10.23, 42.13], [8.89, 12.13, 41.46], [6.61, 12.13, 40.59], [7.8, 10.24, 39.79], [6.6, 12.12, 38.36], [7.78, 10.24, 37.52], [8.91, 12.13, 36.77], [6.63, 12.13, 36.03], [7.81, 10.25, 35.21], [6.59, 12.15, 33.8], [7.79, 10.23, 33.01], [8.91, 12.14, 32.25], [6.66, 12.12, 31.52], [7.99, 10.19, 30.74]], "relaxed_positions_A": [[2.68, 6.02, 7.52], [2.22, 3.59, 8.42], [6.37, 0.14, 8.47], [6.68, 2.44, 8.02], [6.08, 5.72, 9.9], [1.73, 6.61, 9.99], [5.93, 3.35, 10.06], [3.7, 2.6, 10.32], [7.12, 2.64, 12.01], [0.02, 0.02, 12.2], [2.5, 3.31, 12.21], [2.62, 5.67, 12.34], [3.52, 2.35, 14.1], [5.97, 3.31, 14.27], [3.44, 0.0, 14.27], [6.25, 5.93, 14.44], [2.82, 5.93, 16.19], [2.53, 3.31, 16.36], [0.0, 0.0, 16.36], [6.95, 2.35, 16.53], [6.05, 5.67, 18.27], [3.44, 0.0, 18.44], [5.97, 3.31, 18.44], [3.72, 2.62, 18.61], [7.16, 2.62, 20.36], [0.0, 0.0, 20.53], [2.53, 3.31, 20.53], [2.61, 5.67, 20.7], [3.52, 2.35, 22.45], [5.97, 3.31, 22.62], [3.44, 0.0, 22.62], [6.25, 5.93, 22.78], [2.88, 5.89, 24.53], [2.72, 3.26, 24.83], [10.09, 13.24, 24.68], [7.1, 2.31, 24.76], [6.3, 5.65, 26.49], [1.84, 6.76, 26.76], [6.25, 3.34, 26.67], [4.05, 2.7, 27.09], [0.92, 2.49, 28.25], [6.48, 0.12, 28.84], [2.98, 3.4, 29.11], [2.81, 5.84, 29.12], [7.74, 12.64, 7.52], [7.28, 10.22, 8.42], [4.56, 6.77, 8.47], [4.88, 9.07, 8.02], [4.27, 12.35, 9.9], [6.8, 13.24, 9.99], [4.13, 9.98, 10.06], [8.77, 9.23, 10.32], [5.32, 9.27, 12.01], [5.08, 6.65, 12.2], [7.57, 9.94, 12.21], [7.69, 12.3, 12.34], [8.58, 8.98, 14.1], [4.16, 9.94, 14.27], [1.63, 6.63, 14.27], [4.45, 12.56, 14.44], [7.88, 12.56, 16.19], [7.6, 9.94, 16.36], [5.07, 6.63, 16.36], [5.15, 8.98, 16.53], [4.24, 12.3, 18.27], [1.63, 6.63, 18.44], [4.16, 9.94, 18.44], [8.79, 9.25, 18.61], [5.35, 9.25, 20.36], [5.07, 6.63, 20.53], [7.6, 9.94, 20.53], [7.68, 12.3, 20.7], [8.58, 8.98, 22.45], [4.16, 9.94, 22.62], [1.63, 6.63, 22.62], [4.45, 12.56, 22.78], [7.81, 12.6, 24.56], [7.47, 9.97, 24.6], [5.09, 6.67, 24.7], [5.03, 9.02, 24.88], [4.07, 12.33, 26.68], [3.24, 0.23, 26.72], [3.95, 9.93, 26.79], [8.56, 9.35, 26.89], [5.22, 8.74, 28.43], [5.94, 6.0, 29.04], [7.17, 10.07, 28.67], [6.35, 12.32, 29.22], [3.18, 10.23, 42.94], [4.35, 8.34, 42.19], [5.48, 10.23, 41.52], [3.19, 10.24, 40.64], [4.39, 8.35, 39.85], [3.19, 10.23, 38.42], [4.37, 8.34, 37.58], [5.5, 10.24, 36.83], [3.21, 10.24, 36.09], [4.4, 8.34, 35.24], [3.21, 10.23, 33.86], [4.38, 8.32, 33.01], [5.54, 10.23, 32.27], [3.24, 10.26, 31.58], [4.39, 8.51, 30.69], [6.64, 8.34, 42.94], [7.81, 6.44, 42.19], [2.07, 8.34, 41.52], [6.65, 8.34, 40.64], [7.85, 6.45, 39.85], [6.65, 8.33, 38.42], [7.83, 6.45, 37.58], [2.09, 8.34, 36.83], [6.67, 8.34, 36.09], [7.87, 6.46, 35.24], [6.68, 8.34, 33.85], [7.86, 6.42, 33.0], [2.12, 8.32, 32.24], [6.71, 8.32, 31.54], [7.89, 6.48, 30.71], [6.69, 4.55, 42.94], [0.99, 2.66, 42.19], [2.12, 4.55, 41.52], [6.7, 4.55, 40.64], [1.02, 2.66, 39.85], [6.7, 4.55, 38.42], [1.01, 2.66, 37.58], [2.14, 4.55, 36.83], [6.72, 4.56, 36.09], [1.04, 2.66, 35.23], [6.73, 4.54, 33.84], [1.02, 2.65, 32.95], [2.15, 4.56, 32.21], [6.71, 4.58, 31.5], [0.85, 2.72, 30.64], [3.23, 6.44, 42.94], [4.4, 4.55, 42.19], [5.53, 6.45, 41.52], [3.24, 6.45, 40.64], [4.43, 4.56, 39.85], [3.24, 6.44, 38.42], [4.42, 4.55, 37.58], [5.55, 6.45, 36.83], [3.26, 6.45, 36.09], [4.44, 4.55, 35.23], [3.24, 6.44, 33.83], [4.39, 4.53, 32.98], [5.55, 6.46, 32.32], [3.36, 6.48, 31.37], [4.55, 4.54, 30.75], [6.74, 0.76, 42.94], [4.3, 12.13, 42.19], [2.17, 0.76, 41.52], [6.75, 0.76, 40.64], [4.34, 12.13, 39.85], [6.75, 0.76, 38.42], [4.32, 12.13, 37.58], [2.19, 0.77, 36.83], [6.77, 0.77, 36.09], [4.35, 12.14, 35.25], [6.77, 0.77, 33.82], [4.34, 12.16, 33.01], [2.18, 0.77, 32.15], [6.75, 0.75, 31.43], [4.35, 12.04, 30.73], [3.28, 2.65, 42.94], [4.45, 0.76, 42.19], [5.58, 2.66, 41.52], [3.29, 2.66, 40.64], [4.48, 0.77, 39.85], [3.29, 2.65, 38.42], [4.47, 0.76, 37.58], [5.6, 2.66, 36.83], [3.31, 2.66, 36.09], [4.5, 0.78, 35.23], [3.28, 2.65, 33.82], [4.45, 0.81, 32.97], [5.59, 2.65, 32.23], [3.3, 2.67, 31.23], [4.49, 0.74, 30.67], [6.59, 12.13, 42.94], [7.76, 10.23, 42.19], [8.89, 12.13, 41.52], [6.6, 12.13, 40.64], [7.8, 10.24, 39.85], [6.6, 12.12, 38.42], [7.78, 10.23, 37.58], [8.91, 12.13, 36.83], [6.63, 12.13, 36.09], [7.81, 10.24, 35.26], [6.6, 12.15, 33.85], [7.8, 10.23, 33.04], [8.91, 12.14, 32.3], [6.67, 12.11, 31.53], [7.99, 10.17, 30.78]], "largest_force_eV_per_A": 0.015}, "notes_on_the_results": {"warnings": ["The joined cell has rearranged, moving an atom of As in CdSiAs₂ by 1.3 Å, and another search could end elsewhere."]}, "run_times": ["structure search with the learned potential PET-MAD and D3 (193 atoms): 519 s on 16 vCPUs (AMD EPYC).", "r²SCAN+rVV10 potentials and edges of a bulk crystal in our DFT code (8 atoms): 9 s on 16 vCPUs (Intel Xeon).", "HSE06 band edges of a bulk crystal in our DFT code (8 atoms): 12 s on 16 vCPUs (AMD EPYC).", "r²SCAN+rVV10 relaxation of a slab in our DFT code, 3 runs (88 to 193 atoms): 65 to 1,066 s each on 16 vCPUs (AMD EPYC).", "r²SCAN+rVV10 single point of a slab in our DFT code (193 atoms): 577 s on 60 vCPUs (Intel Xeon).", "r²SCAN+rVV10 single point of a slab in our DFT code, 2 runs (88 to 105 atoms): 200 to 220 s each on 16 vCPUs (AMD EPYC, Intel Xeon)."]}